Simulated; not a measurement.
{"subject": "Diffusion of H along the coincidence interface of Mo(110) with β-Si3N4(0001)", "series": ["Solutes and the host's own atoms diffusing along the coincidence interface of Mo(110) with β-Si3N4(0001), in which the moving element changes", "Diffusion of H along interfaces of Mo (bcc), in which the liner or cap changes"], "method": "Plane-wave PAW r²SCAN, at a cutoff of 510 eV, with no spin–orbit coupling, zero-point energy, tunnelling or entropy. The periodic cell has 202 sites and one defect, 7.7 Å from its images. Its size is fixed, as are the atoms at its second interface, 13.0 Å away through the Mo and 12.1 Å on the other side. The perfect crystal's cell has 128 sites, and meshes that are about as dense. A learned potential proposed the defect's forms and the hops between them, some of several atoms at once, from 4.5 Å into the Mo, where heights are negative, to 1.0 Å beyond the interface. The guest wasn't tried on the sites of the Si3N4 or inside that, where it may lie lower. An optimiser of ours then relaxed on r²SCAN's forces the forms that might be lowest, and the forms and saddles of the lowest routes, aiming at 0.03 eV/Å, on 3 k-points and with a Gaussian smearing of 0.25 eV. Those runs had no spin. Hops in which atoms pass from site to site in a ring round the cell were left out. Each relaxed hop was traced from end to end, in steps that move no atom by more than about 0.7 Å, so a short one may have no points but its ends and its top. No frequencies were calculated. Each energy is a single point on 24 k-points, with a search for lower electronic states, extrapolated from a smearing of 0.15 eV. There the program solves a few k-points and interpolates to the rest, and the search's trials take a coarser mesh. The other methods are such single points on r²SCAN's deciding structures, on 24 k-points, scaled to their own volume of Mo: PBEsol (480 eV, lengths × 0.9932) and RPBE (480 eV, lengths × 1.008). Lengths, charges and moments are r²SCAN's. A route is a chain of hops that carries H on without end, at least partly along the named direction, and its migration barrier is its highest point over that defect's lowest form. Each activation energy counts from the lowest state in its own cell, so where the interface binds the mover it can have a higher one than the crystal and still carry more. An activation energy adds the cost of forming that defect from the lowest state of H in the same cell, with the host's atoms taken from or given to the perfect crystal. H was made to travel only as an interstitial.", "known_errors": "In random cases without a gap, a second search, twice as hard and on another potential, changed the easiest direction's value by 0.03 eV on average (2% of the mean value), and by over 0.1 eV in 4 of 32, and the other direction's by 0.02 eV on average (1% of the mean value), and by over 0.1 eV in 3 of 32. In tests, mostly of metals' grain boundaries, a new search in a cell of about twice the area changed the easiest direction's value by 0.15 eV on average (8% of the mean value), and by over 0.1 eV in 7 of 12, and the other direction's by 0.13 eV on average (6% of the mean value), and by over 0.1 eV in 3 of 11. One ordered boundary or interface at 0 K isn't a real one, which is more disordered and has many routes.", "lab_check": "This sort missed its lab check, of activation energies along wires' interfaces. Differences between liners or caps were off by 0.39 eV, or 128% of their measured size. Real liners and caps are often amorphous, and ours are crystals.", "clean_interface": {"method": "r²SCAN", "surface_cells_of_wire_and_partner": [15, 2], "angle_between_their_shortest_lattice_vectors_deg": 19.5, "wire_strain_percent": 0, "partner_principal_strains_percent": [3.6, 1.5], "wire_thickness_A": 13.0, "partner_thickness_A": 12.1, "wire_atoms_in_a_full_layer": 15, "wire_atoms_added_at_the_interface": 0, "wires_outer_layers": [{"atoms": 15, "spacing_from_the_partners_first_layer_A": 1.93}], "pairs_across_the_interface": {"Mo-N": {"shortest_A": 2.11, "within_2.7_A": {"pairs_per_nm2": 15.2, "mean_A": 2.3}}, "Mo-Si": {"shortest_A": 2.39, "within_3.18_A": {"pairs_per_nm2": 18.0, "mean_A": 2.68}}}, "work_of_parting_one_layer_within_the_wire_J_m2": 5.85, "found_by": "learned potentials' searches over translations and the number of the wire's atoms, with the lowest forms relaxed in r²SCAN. The orientation and termination were chosen, and the interface was kept sharp."}, "in_the_perfect_crystal": [{"defect": "H on a site", "searched": {"PET-MAD": {"starts": 5, "forms": 1}, "r²SCAN": {"forms": 1}}, "forms": [{"form": "A", "H": {"neighbours_A": {"Mo": [1.88, 2.21, 2.23, 2.26, 2.28]}, "next_atom_beyond_those_A": 3.34, "Voronoi_volume_A3": 13.6, "from_the_nearest_Mo_site_A": 1.26, "Bader_charge_e": -0.41}, "over_the_lowest_form_eV": {"r²SCAN": 0.0}}], "lowest_form_over_the_lowest_state_of_H_here_eV": {"r²SCAN": 2.03, "PBEsol": 1.92, "RPBE": 1.8}}, {"defect": "H as an interstitial", "searched": {"PET-MAD": {"starts": 18, "forms": 1, "paths": 12}, "r²SCAN": {"forms": 1, "paths": 2, "further_tops_looked_at": 1}}, "forms": [{"form": "A", "H": {"neighbours_A": {"Mo": [1.83, 1.83, 1.83, 1.83]}, "next_atom_beyond_those_A": 2.85, "Voronoi_volume_A3": 8.8, "Bader_charge_e": -0.56}, "over_the_lowest_form_eV": {"r²SCAN": 0.0}}], "lowest_form_over_the_lowest_state_of_H_here_eV": {"r²SCAN": 0.0, "PBEsol": 0.0, "RPBE": 0.0}, "main_hops": [{"hop": 1, "between_forms": ["A", "A"], "atoms_that_move_A": [["H", 1.11]], "H_at_the_top": {"neighbours_A": {"Mo": [1.77, 1.77, 1.82]}, "next_atom_beyond_those_A": 2.28, "Voronoi_volume_A3": 8.8, "Bader_charge_e": -0.54}, "top_over_its_two_ends_eV": {"r²SCAN": [0.17, 0.17]}, "top_over_the_lowest_form_eV": {"r²SCAN": 0.17}}], "lowest_route_in_any_direction": {"hops_in_a_repeat": 3, "repeat_A": 2.74, "highest_hop": 1, "migration_barrier_eV": {"r²SCAN": 0.17, "PBEsol": 0.16, "RPBE": 0.16}}}], "at_the_interface": [{"defect": "H on a site", "searched": {"PET-MAD": {"starts": 46, "forms": 32}, "r²SCAN": {"forms": 4}}, "forms": [{"form": "A", "H": {"height_A": -1.72, "neighbours_A": {"Mo": [1.9, 2.0, 2.04]}, "next_atom_beyond_those_A": 2.5, "Voronoi_volume_A3": 12.9, "from_the_nearest_Mo_site_A": 1.37, "Bader_charge_e": -0.43}, "over_the_lowest_form_eV": {"r²SCAN": 0.0}}], "lowest_form_over_the_lowest_state_of_H_here_eV": {"r²SCAN": 1.12, "PBEsol": 1.18, "RPBE": 1.0}}, {"defect": "H as an interstitial", "searched": {"PET-MAD": {"starts": 224, "forms": 104, "paths": 638}, "r²SCAN": {"forms": 21, "paths": 22, "further_tops_looked_at": 9}}, "forms": [{"form": "A", "H": {"height_A": 0.3, "neighbours_A": {"Mo": [1.8, 1.99], "Si": [2.19]}, "next_atom_beyond_those_A": 2.56, "Voronoi_volume_A3": 13.4, "Bader_charge_e": -0.37}, "over_the_lowest_form_eV": {"r²SCAN": 0.0}}, {"form": "B", "H": {"height_A": 0.01, "neighbours_A": {"Mo": [1.88, 1.95, 1.97]}, "next_atom_beyond_those_A": 2.65, "Voronoi_volume_A3": 13.3, "Bader_charge_e": -0.43}, "over_the_lowest_form_eV": {"r²SCAN": 0.1}}, {"form": "C", "H": {"height_A": -0.18, "neighbours_A": {"Mo": [1.89, 1.92, 1.93]}, "next_atom_beyond_those_A": 2.31, "Voronoi_volume_A3": 12.2, "Bader_charge_e": -0.43}, "over_the_lowest_form_eV": {"r²SCAN": 0.28}}, {"form": "D", "H": {"height_A": -0.11, "neighbours_A": {"Mo": [1.82, 1.87, 2.01], "N": [2.2]}, "next_atom_beyond_those_A": 2.56, "Voronoi_volume_A3": 10.2, "Bader_charge_e": -0.43}, "over_the_lowest_form_eV": {"r²SCAN": 0.32}}, {"form": "E", "H": {"height_A": -0.01, "neighbours_A": {"Mo": [1.76, 1.9, 2.12], "N": [2.16]}, "next_atom_beyond_those_A": 2.47, "Voronoi_volume_A3": 10.4, "Bader_charge_e": -0.43}, "over_the_lowest_form_eV": {"r²SCAN": 0.33}}, {"form": "F", "H": {"height_A": -1.8, "neighbours_A": {"Mo": [1.88, 1.94, 1.96, 2.0]}, "next_atom_beyond_those_A": 2.44, "Voronoi_volume_A3": 9.4, "Bader_charge_e": -0.53}, "over_the_lowest_form_eV": {"r²SCAN": 0.7}}, {"form": "G", "H": {"height_A": -1.91, "neighbours_A": {"Mo": [1.83, 1.85, 1.89, 1.93]}, "next_atom_beyond_those_A": 2.74, "Voronoi_volume_A3": 9.3, "Bader_charge_e": -0.56}, "over_the_lowest_form_eV": {"r²SCAN": 0.78}}, {"form": "H", "H": {"height_A": -0.03, "neighbours_A": {"Si": [1.78], "Mo": [1.85, 2.01, 2.03]}, "next_atom_beyond_those_A": 2.48, "Voronoi_volume_A3": 10.7, "Bader_charge_e": -0.56}, "over_the_lowest_form_eV": {"r²SCAN": 0.85}}, {"form": "I", "H": {"height_A": -2.44, "neighbours_A": {"Mo": [1.78, 1.86, 1.86, 1.88]}, "next_atom_beyond_those_A": 2.89, "Voronoi_volume_A3": 9.1, "Bader_charge_e": -0.56}, "over_the_lowest_form_eV": {"r²SCAN": 0.89}}, {"form": "J", "H": {"height_A": -1.43, "neighbours_A": {"Mo": [1.8, 1.86, 1.88, 1.89]}, "next_atom_beyond_those_A": 2.74, "Voronoi_volume_A3": 9.2, "Bader_charge_e": -0.55}, "over_the_lowest_form_eV": {"r²SCAN": 0.89}}, {"form": "K", "H": {"height_A": -1.41, "neighbours_A": {"Mo": [1.79, 1.82, 1.88, 1.9]}, "next_atom_beyond_those_A": 2.75, "Voronoi_volume_A3": 9.2, "Bader_charge_e": -0.55}, "over_the_lowest_form_eV": {"r²SCAN": 0.9}}, {"form": "L", "H": {"height_A": -2.52, "neighbours_A": {"Mo": [1.81, 1.82, 1.85, 1.85]}, "next_atom_beyond_those_A": 2.84, "Voronoi_volume_A3": 9.0, "Bader_charge_e": -0.56}, "over_the_lowest_form_eV": {"r²SCAN": 0.96}}], "lowest_form_over_the_lowest_state_of_H_here_eV": {"r²SCAN": 0.0, "PBEsol": 0.0, "RPBE": 0.0}, "main_hops": [{"hop": 1, "between_forms": ["D", "E"], "atoms_that_move_A": [["H", 1.75]], "H_at_the_top": {"height_A": 0.12, "neighbours_A": {"Mo": [1.77, 1.81]}, "next_atom_beyond_those_A": 2.23, "Voronoi_volume_A3": 10.8, "Bader_charge_e": -0.4}, "top_over_its_two_ends_eV": {"r²SCAN": [0.19, 0.18]}, "top_over_the_lowest_form_eV": {"r²SCAN": 0.51}}, {"hop": 2, "between_forms": ["C", "D"], "atoms_that_move_A": [["H", 2.69]], "H_at_the_top": {"height_A": 0.38, "neighbours_A": {"Si": [1.6], "Mo": [1.7]}, "next_atom_beyond_those_A": 2.14, "Voronoi_volume_A3": 11.2, "Bader_charge_e": -0.68}, "top_over_its_two_ends_eV": {"r²SCAN": [0.49, 0.45]}, "top_over_the_lowest_form_eV": {"r²SCAN": 0.78}}, {"hop": 3, "between_forms": ["B", "H"], "atoms_that_move_A": [["H", 1.91]], "H_at_the_top": {"height_A": 0.04, "neighbours_A": {"Si": [1.79], "Mo": [1.82, 1.9]}, "next_atom_beyond_those_A": 2.28, "Voronoi_volume_A3": 11.3, "Bader_charge_e": -0.53}, "top_over_its_two_ends_eV": {"r²SCAN": [0.76, 0.01]}, "top_over_the_lowest_form_eV": {"r²SCAN": 0.86}}, {"hop": 4, "between_forms": ["H", "E"], "atoms_that_move_A": [["H", 1.96]], "H_at_the_top": {"height_A": 0.09, "neighbours_A": {"Si": [1.8], "Mo": [1.85, 1.86]}, "next_atom_beyond_those_A": 2.36, "Voronoi_volume_A3": 10.5, "Bader_charge_e": -0.54}, "top_over_its_two_ends_eV": {"r²SCAN": [0.02, 0.54]}, "top_over_the_lowest_form_eV": {"r²SCAN": 0.87}}, {"hop": 5, "between_forms": ["J", "K"], "atoms_that_move_A": [["H", 0.98]], "H_at_the_top": {"height_A": -1.37, "neighbours_A": {"Mo": [1.76, 1.79, 1.89, 2.28, 2.28]}, "next_atom_beyond_those_A": 2.76, "Voronoi_volume_A3": 9.3, "Bader_charge_e": -0.54}, "top_over_its_two_ends_eV": {"r²SCAN": [0.09, 0.09]}, "top_over_the_lowest_form_eV": {"r²SCAN": 0.98}}, {"hop": 6, "between_forms": ["I", "G"], "atoms_that_move_A": [["H", 1.14]], "H_at_the_top": {"height_A": -2.18, "neighbours_A": {"Mo": [1.75, 1.8, 1.87]}, "next_atom_beyond_those_A": 2.28, "Voronoi_volume_A3": 9.3, "Bader_charge_e": -0.55}, "top_over_its_two_ends_eV": {"r²SCAN": [0.13, 0.24]}, "top_over_the_lowest_form_eV": {"r²SCAN": 1.01}}, {"hop": 7, "between_forms": ["L", "I"], "atoms_that_move_A": [["H", 1.1]], "H_at_the_top": {"height_A": -2.52, "neighbours_A": {"Mo": [1.76, 1.78, 1.8]}, "next_atom_beyond_those_A": 2.27, "Voronoi_volume_A3": 9.1, "Bader_charge_e": -0.55}, "top_over_its_two_ends_eV": {"r²SCAN": [0.12, 0.19]}, "top_over_the_lowest_form_eV": {"r²SCAN": 1.08}}, {"hop": 8, "between_forms": ["F", "L"], "atoms_that_move_A": [["H", 1.54]], "H_at_the_top": {"height_A": -2.23, "neighbours_A": {"Mo": [1.77, 1.77, 1.8]}, "next_atom_beyond_those_A": 2.33, "Voronoi_volume_A3": 9.2, "Bader_charge_e": -0.55}, "top_over_its_two_ends_eV": {"r²SCAN": [0.47, 0.21]}, "top_over_the_lowest_form_eV": {"r²SCAN": 1.17}}], "lowest_route_along_[-111]": {"hops_in_a_repeat": 17, "repeat_A": {"[-111]": 13.64, "[1-12]": 7.72}, "highest_hop": 8, "migration_barrier_eV": {"r²SCAN": 1.17, "PBEsol": 1.11, "RPBE": 1.09}}, "lowest_route_along_[1-12]": {"hops_in_a_repeat": 5, "repeat_A": {"[-111]": 0.0, "[1-12]": 7.72}, "highest_hop": 4, "migration_barrier_eV": {"r²SCAN": 0.87, "PBEsol": 0.83, "RPBE": 0.84}}}], "result": {"in the perfect crystal": {"carried_in_r²SCAN_by": "H as an interstitial", "activation_energy_eV": {"r²SCAN": 0.17, "PBEsol": 0.16, "RPBE": 0.16}}, "along [-111]": {"carried_in_r²SCAN_by": "H as an interstitial", "activation_energy_eV": {"r²SCAN": 1.17, "PBEsol": 1.11, "RPBE": 1.09}}, "along [1-12]": {"carried_in_r²SCAN_by": "H as an interstitial", "activation_energy_eV": {"r²SCAN": 0.87, "PBEsol": 0.83, "RPBE": 0.84}}, "segregation_energy_eV_negative_if_bound": {"r²SCAN": -1.09, "PBEsol": -1.04, "RPBE": -1.03}, "easiest_top_over_the_lowest_state_in_the_perfect_crystal_eV": {"r²SCAN": -0.22, "PBEsol": -0.21, "RPBE": -0.2}, "easiest_direction_less_the_perfect_crystal_eV": {"r²SCAN": 0.7, "PBEsol": 0.66, "RPBE": 0.68}, "agreement": "The methods agree on the sign. In r²SCAN, PBEsol and RPBE the activation energy is higher along the interface. They span 0.04 eV, or 6% of the largest.", "with_the_segregation_energy_counted": {"about": "That difference plus the segregation energy is the change in the activation energy of the flux of H, while it's dilute and in equilibrium with the perfect crystal. A strongly bound one soon fills its sites, and then gains less.", "easiest_direction_less_the_perfect_crystal_eV": {"r²SCAN": -0.39, "PBEsol": -0.38, "RPBE": -0.35}, "agreement": "The methods agree on the sign. In r²SCAN, PBEsol and RPBE that flux has a lower activation energy along the interface. They span 0.04 eV, or 10% of the largest."}, "log10_rates": {"about": "The common logarithm of (kT/h) exp(−E/kT), per second, with that activation energy as E. The prefactor is assumed, and entropies and correlation are left out, so it may be off by a few powers of ten.", "at_100_C": {"easiest direction": {"r²SCAN": 1.1, "PBEsol": 1.7, "RPBE": 1.5, "spread": 0.6}, "perfect crystal": {"r²SCAN": 10.6, "PBEsol": 10.7, "RPBE": 10.7, "spread": 0.1}}, "at_400_C": {"easiest direction": {"r²SCAN": 6.6, "PBEsol": 6.9, "RPBE": 6.9, "spread": 0.3}, "perfect crystal": {"r²SCAN": 11.9, "PBEsol": 11.9, "RPBE": 11.9, "spread": 0.0}}}}, "structures": {"of": "H as an interstitial, at the interface, relaxed in r²SCAN", "cell_A": [[0.0, 7.7175, 0.0], [-13.6428, 0.0, 0.0], [-1.589, -1.1952, 25.0863]], "interface_at_z_A": 12.54, "symbols": "Mo Mo Mo Mo Mo Mo Mo Mo Mo Mo Mo Mo Mo Mo Mo Si Si Si N N N N Si Si Si N N N N Si Si Si N N N N Si Si Si N N N N Mo Mo Mo Mo Mo Mo Mo Mo Mo Mo Mo Mo Mo Mo Mo Mo Mo Mo Mo Mo Mo Mo Mo Mo Mo Mo Mo Mo Mo Mo Mo Mo Mo Mo Mo Mo Mo Mo Mo Mo Mo Mo Mo Mo Mo Mo Mo Mo Mo Mo Mo Mo Mo Mo Mo Mo Mo Mo Mo Mo Mo Mo Mo Mo Mo Mo Mo Mo Mo Mo Mo Mo Mo Mo Mo Si Si Si N N N N Si Si Si N N N N Si Si Si N N N N Si Si Si N N N N Si Si Si N N N N Si Si Si N N N N Si Si Si N N N N Si Si Si N N N N Si Si Si N N N N Si Si Si N N N N Si Si Si N N N N Si Si Si N N N N H", "lowest_form_A": [[0.75, -1.39, 0.42], [13.55, -6.65, 0.54], [12.49, -4.07, 0.39], [3.42, -1.67, 0.67], [2.6, -6.6, 0.42], [1.51, -4.14, 0.4], [6.21, -1.46, 0.73], [5.22, -6.84, 0.3], [4.5, -4.03, 0.4], [8.9, -1.39, 0.49], [7.96, -6.63, 0.38], [7.21, -4.07, 0.36], [11.67, -1.36, 0.4], [10.69, -6.55, 0.6], [9.84, -3.82, 0.47], [9.63, -4.1, 22.18], [-1.19, -5.26, 22.12], [12.06, -2.25, 22.22], [11.38, -3.87, 22.22], [2.11, -6.22, 22.03], [4.59, -2.75, 22.1], [0.18, -2.31, 22.12], [2.8, -7.81, 22.19], [5.65, -1.38, 22.23], [5.24, -6.07, 22.21], [4.56, -7.69, 22.33], [8.88, -2.52, 22.06], [11.42, -6.69, 22.07], [7.01, -6.26, 22.09], [4.11, -3.5, 23.59], [1.15, -2.23, 23.54], [1.59, -5.35, 23.43], [2.31, -3.69, 23.6], [11.53, -1.48, 23.74], [9.19, -5.05, 23.57], [-0.11, -5.2, 23.43], [10.86, -7.47, 23.51], [8.02, -6.38, 23.5], [8.47, -1.66, 23.51], [9.13, -7.75, 23.43], [4.64, -5.18, 23.58], [2.15, -8.51, 23.64], [6.74, -1.38, 23.62], [13.47, -2.75, 2.6], [12.57, -0.19, 2.67], [11.67, -5.28, 2.66], [2.56, -2.81, 2.68], [1.66, -0.21, 2.64], [0.74, -5.33, 2.7], [5.33, -2.8, 2.74], [4.39, -0.18, 2.68], [3.49, -5.37, 2.58], [8.05, -2.76, 2.72], [7.14, -7.83, 2.72], [6.23, -5.32, 2.6], [10.76, -2.71, 2.68], [9.83, -0.17, 2.68], [8.94, -5.28, 2.67], [12.57, -4.03, 4.91], [11.67, -1.47, 4.91], [10.76, -6.61, 4.91], [1.65, -4.07, 4.89], [0.75, -1.48, 4.89], [-0.17, -6.62, 4.89], [4.39, -4.07, 4.88], [3.47, -1.48, 4.9], [2.57, -6.63, 4.89], [7.13, -4.05, 4.91], [6.21, -1.47, 4.92], [5.29, -6.62, 4.88], [9.86, -4.04, 4.91], [8.94, -1.47, 4.92], [8.04, -6.61, 4.89], [11.66, -5.33, 7.14], [10.76, -2.74, 7.16], [9.86, -7.9, 7.14], [0.74, -5.34, 7.12], [-0.16, -2.77, 7.14], [12.57, -7.9, 7.14], [3.48, -5.34, 7.1], [2.56, -2.77, 7.12], [1.65, -7.91, 7.12], [6.22, -5.33, 7.11], [5.29, -2.77, 7.11], [4.39, -7.91, 7.11], [8.95, -5.32, 7.13], [8.05, -2.75, 7.14], [7.12, -7.9, 7.14], [10.74, -6.65, 9.38], [9.85, -4.04, 9.39], [8.91, -1.49, 9.44], [-0.2, -6.58, 9.37], [12.56, -4.05, 9.38], [11.64, -1.47, 9.42], [2.57, -6.61, 9.31], [1.69, -4.09, 9.37], [0.75, -1.49, 9.33], [5.31, -6.62, 9.32], [4.39, -4.06, 9.33], [3.48, -1.52, 9.33], [8.01, -6.68, 9.32], [7.1, -4.04, 9.3], [6.21, -1.5, 9.35], [9.82, -7.77, 11.78], [8.88, -5.3, 11.38], [7.97, -2.69, 11.64], [12.58, -7.91, 11.6], [11.56, -5.44, 11.74], [10.77, -2.72, 11.66], [1.63, -7.98, 11.42], [0.76, -5.37, 11.59], [0.04, -2.83, 11.47], [4.42, -7.88, 11.41], [3.44, -5.4, 11.59], [2.67, -2.74, 11.59], [7.14, -7.82, 11.62], [6.23, -5.31, 11.49], [5.32, -2.88, 11.55], [9.54, -4.2, 13.5], [-0.66, -4.37, 13.6], [12.25, -1.67, 13.47], [11.28, -4.06, 13.37], [2.15, -6.21, 13.4], [4.51, -2.74, 13.51], [-0.02, -2.71, 13.78], [2.71, -7.93, 13.56], [5.61, -1.38, 13.57], [5.11, -6.12, 13.59], [4.46, -7.75, 13.66], [8.97, -2.53, 13.49], [11.27, -7.02, 13.14], [6.85, -6.39, 13.45], [4.03, -3.62, 14.91], [1.2, -2.46, 15.0], [1.62, -5.44, 14.88], [2.28, -3.82, 14.87], [11.6, -1.28, 15.0], [9.03, -4.95, 14.97], [-0.13, -5.24, 14.99], [10.8, -7.46, 14.81], [7.94, -6.32, 14.83], [8.39, -1.62, 14.86], [9.04, -7.7, 14.71], [4.73, -5.22, 15.02], [2.17, -1.01, 15.01], [6.63, -1.45, 14.98], [9.6, -4.04, 16.36], [12.42, -5.25, 16.33], [12.09, -2.22, 16.38], [11.37, -3.83, 16.29], [2.07, -6.29, 16.35], [4.53, -2.8, 16.38], [0.21, -2.4, 16.44], [2.78, -7.89, 16.42], [5.6, -1.41, 16.41], [5.26, -6.1, 16.42], [4.54, -7.71, 16.4], [8.87, -2.44, 16.34], [11.32, -6.63, 16.28], [7.01, -6.28, 16.34], [4.02, -3.64, 17.82], [1.21, -2.4, 17.86], [1.53, -5.43, 17.77], [2.25, -3.82, 17.81], [11.59, -1.38, 17.82], [9.09, -4.87, 17.8], [-0.24, -5.3, 17.78], [10.83, -7.5, 17.75], [8.03, -6.28, 17.77], [8.36, -1.59, 17.78], [9.08, -7.7, 17.73], [4.78, -5.23, 17.85], [2.27, -1.0, 17.86], [6.6, -1.43, 17.84], [9.61, -4.04, 19.25], [12.41, -5.27, 19.22], [12.08, -2.23, 19.28], [11.37, -3.84, 19.24], [2.04, -6.27, 19.22], [4.54, -2.8, 19.26], [0.21, -2.36, 19.28], [2.8, -7.86, 19.29], [5.61, -1.39, 19.3], [5.28, -6.08, 19.29], [4.56, -7.69, 19.32], [8.85, -2.45, 19.22], [11.36, -6.68, 19.2], [7.04, -6.25, 19.23], [4.04, -3.63, 20.7], [1.21, -2.36, 20.71], [1.54, -5.39, 20.63], [2.26, -3.78, 20.72], [11.57, -1.41, 20.73], [9.12, -4.9, 20.69], [-0.22, -5.26, 20.64], [10.84, -7.52, 20.65], [8.04, -6.29, 20.66], [8.36, -1.61, 20.67], [9.08, -7.71, 20.68], [4.78, -5.23, 20.73], [2.28, -8.68, 20.74], [6.6, -1.4, 20.73], [0.23, -8.05, 12.84]], "top_of_the_easiest_route_A": [[0.75, -1.39, 0.42], [13.55, -6.65, 0.54], [12.49, -4.07, 0.39], [3.42, -1.67, 0.67], [2.6, -6.6, 0.42], [1.51, -4.14, 0.4], [6.21, -1.46, 0.73], [5.22, -6.84, 0.3], [4.5, -4.03, 0.4], [8.9, -1.39, 0.49], [7.96, -6.63, 0.38], [7.21, -4.07, 0.36], [11.67, -1.36, 0.4], [10.69, -6.55, 0.6], [9.84, -3.82, 0.47], [9.63, -4.1, 22.18], [-1.19, -5.26, 22.12], [12.06, -2.25, 22.22], [11.38, -3.87, 22.22], [2.11, -6.22, 22.03], [4.59, -2.75, 22.1], [0.18, -2.31, 22.12], [2.8, -7.81, 22.19], [5.65, -1.38, 22.23], [5.24, -6.07, 22.21], [4.56, -7.69, 22.33], [8.88, -2.52, 22.06], [11.42, -6.69, 22.07], [7.01, -6.26, 22.09], [4.11, -3.5, 23.59], [1.15, -2.23, 23.54], [1.59, -5.35, 23.43], [2.31, -3.69, 23.6], [11.53, -1.48, 23.74], [9.19, -5.05, 23.57], [-0.11, -5.2, 23.43], [10.86, -7.47, 23.51], [8.02, -6.38, 23.5], [8.47, -1.66, 23.51], [9.13, -7.75, 23.43], [4.64, -5.18, 23.58], [2.15, -8.51, 23.64], [6.74, -1.38, 23.62], [13.47, -2.74, 2.6], [12.57, -0.18, 2.67], [11.67, -5.27, 2.66], [2.56, -2.81, 2.68], [1.66, -0.2, 2.64], [0.74, -5.33, 2.7], [5.33, -2.8, 2.74], [4.39, -0.17, 2.68], [3.49, -5.36, 2.58], [8.05, -2.75, 2.72], [7.14, -7.83, 2.72], [6.23, -5.32, 2.6], [10.76, -2.71, 2.68], [9.83, -0.16, 2.68], [8.94, -5.28, 2.67], [12.58, -4.02, 4.9], [11.67, -1.46, 4.9], [10.76, -6.6, 4.9], [1.66, -4.06, 4.89], [0.76, -1.47, 4.89], [-0.16, -6.61, 4.89], [4.39, -4.06, 4.89], [3.47, -1.47, 4.9], [2.58, -6.62, 4.9], [7.13, -4.05, 4.91], [6.21, -1.46, 4.92], [5.29, -6.61, 4.88], [9.87, -4.03, 4.91], [8.94, -1.47, 4.91], [8.04, -6.6, 4.89], [11.67, -5.32, 7.13], [10.77, -2.74, 7.15], [9.87, -7.89, 7.14], [0.75, -5.32, 7.12], [-0.16, -2.75, 7.14], [12.58, -7.89, 7.13], [3.48, -5.33, 7.11], [2.57, -2.76, 7.12], [1.66, -7.9, 7.12], [6.22, -5.31, 7.12], [5.3, -2.75, 7.12], [4.4, -7.89, 7.12], [8.96, -5.32, 7.12], [8.05, -2.75, 7.14], [7.13, -7.89, 7.14], [10.76, -6.64, 9.36], [9.87, -4.04, 9.38], [8.93, -1.48, 9.42], [-0.18, -6.56, 9.36], [12.57, -4.02, 9.39], [11.65, -1.46, 9.41], [2.57, -6.58, 9.32], [1.69, -4.05, 9.38], [0.77, -1.47, 9.33], [5.31, -6.6, 9.32], [4.4, -4.04, 9.35], [3.48, -1.48, 9.35], [8.02, -6.67, 9.31], [7.12, -4.03, 9.29], [6.22, -1.49, 9.35], [9.87, -7.8, 11.76], [8.9, -5.33, 11.37], [8.05, -2.74, 11.6], [12.61, -7.9, 11.54], [11.57, -5.46, 11.72], [10.79, -2.72, 11.67], [1.62, -7.86, 11.45], [0.75, -5.36, 11.59], [0.05, -2.75, 11.5], [4.45, -7.86, 11.42], [3.45, -5.36, 11.59], [2.68, -2.68, 11.6], [7.14, -7.79, 11.62], [6.25, -5.3, 11.49], [5.31, -2.86, 11.54], [9.55, -4.22, 13.5], [-0.66, -4.37, 13.59], [12.29, -1.61, 13.47], [11.29, -4.09, 13.35], [2.07, -6.28, 13.35], [4.47, -2.72, 13.53], [-0.03, -2.71, 13.79], [2.69, -7.99, 13.58], [5.52, -1.34, 13.62], [5.1, -6.09, 13.58], [4.42, -7.72, 13.69], [9.02, -2.56, 13.5], [11.3, -7.06, 13.14], [6.83, -6.38, 13.46], [4.02, -3.64, 14.91], [1.19, -2.5, 15.02], [1.59, -5.48, 14.86], [2.27, -3.86, 14.86], [11.6, -1.28, 15.0], [9.02, -4.96, 14.97], [-0.15, -5.25, 14.98], [10.8, -7.47, 14.81], [7.93, -6.33, 14.83], [8.38, -1.63, 14.84], [9.04, -7.71, 14.71], [4.72, -5.22, 15.02], [2.17, -1.05, 15.03], [6.61, -1.44, 14.97], [9.59, -4.05, 16.35], [12.41, -5.26, 16.33], [12.08, -2.23, 16.38], [11.36, -3.84, 16.28], [2.05, -6.31, 16.34], [4.52, -2.81, 16.38], [0.2, -2.42, 16.45], [2.78, -7.91, 16.43], [5.6, -1.42, 16.42], [5.25, -6.11, 16.42], [4.54, -7.72, 16.41], [8.85, -2.44, 16.33], [11.31, -6.64, 16.28], [7.01, -6.29, 16.35], [4.01, -3.65, 17.82], [1.2, -2.42, 17.86], [1.52, -5.45, 17.76], [2.25, -3.84, 17.8], [11.58, -1.38, 17.82], [9.09, -4.88, 17.8], [-0.25, -5.31, 17.78], [10.83, -7.51, 17.75], [8.02, -6.29, 17.77], [8.36, -1.6, 17.78], [9.07, -7.7, 17.73], [4.78, -5.24, 17.85], [2.27, -1.01, 17.87], [6.59, -1.44, 17.84], [9.61, -4.05, 19.25], [12.41, -5.27, 19.22], [12.07, -2.24, 19.28], [11.37, -3.85, 19.24], [2.04, -6.28, 19.21], [4.54, -2.81, 19.26], [0.2, -2.37, 19.29], [2.8, -7.87, 19.29], [5.6, -1.4, 19.3], [5.28, -6.08, 19.29], [4.56, -7.69, 19.32], [8.85, -2.46, 19.22], [11.35, -6.69, 19.2], [7.04, -6.26, 19.23], [4.04, -3.63, 20.71], [1.21, -2.37, 20.71], [1.54, -5.4, 20.63], [2.26, -3.78, 20.72], [11.56, -1.41, 20.73], [9.12, -4.9, 20.69], [-0.23, -5.27, 20.64], [10.84, -7.53, 20.65], [8.03, -6.29, 20.66], [8.36, -1.61, 20.67], [9.08, -7.72, 20.68], [4.78, -5.23, 20.73], [2.28, -8.68, 20.75], [6.6, -1.41, 20.73], [7.0, -1.63, 12.63]]}, "run_times": ["search for forms and paths on the learned potential PET-MAD, 14 runs (128 to 203 atoms): 2 to 665 s each on 8 vCPUs (AMD EPYC, Intel Xeon).", "search for forms and paths on the learned potential PET-MAD (203 atoms): 10,416 s on 16 vCPUs (AMD EPYC).", "r²SCAN relaxations of forms, paths and saddles in the DFT code, 57 runs (128 to 203 atoms): 92 to 4,136 s each on 8 vCPUs (AMD EPYC, Intel Xeon).", "r²SCAN single point, with a search for lower electronic states, in the DFT code, 17 runs (202 to 203 atoms): 48 to 71 s each on one H100.", "PBEsol stresses of the perfect crystal, for its lattice, in the DFT code (1 atoms): 5 s on 16 vCPUs (AMD EPYC).", "PBEsol single point, with a search for lower electronic states, in the DFT code, 5 runs (202 to 203 atoms): 24 to 27 s each on one H100.", "RPBE stresses of the perfect crystal, for its lattice, in the DFT code (1 atoms): 4 s on 16 vCPUs (AMD EPYC).", "RPBE single point, with a search for lower electronic states, in the DFT code, 5 runs (202 to 203 atoms): 25 to 49 s each on one H100.", "r²SCAN single point, with a search for lower electronic states, in the DFT code, 6 runs (128 to 203 atoms): 387 to 1,989 s each on 16 vCPUs (AMD EPYC, Intel Xeon).", "r²SCAN single point, with a search for lower electronic states, in the DFT code, 3 runs (129 to 202 atoms): 32 to 45 s each on one H200.", "PBEsol single point, with a search for lower electronic states, in the DFT code, 4 runs (128 to 202 atoms): 24 to 31 s each on one H200.", "RPBE single point, with a search for lower electronic states, in the DFT code, 4 runs (128 to 202 atoms): 20 to 27 s each on one H200.", "PBEsol single point, with a search for lower electronic states, in the DFT code (128 atoms): 217 s on 16 vCPUs (AMD EPYC).", "RPBE single point, with a search for lower electronic states, in the DFT code (128 atoms): 160 s on 16 vCPUs (AMD EPYC)."]}